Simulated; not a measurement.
{"formula": "LuBr2Cl", "space_group": "C2", "property": "relaxed structure and formation energy", "method": {"name": "r²SCAN+rVV10", "program": "dft", "known_error": "On layered crystals in our tests, it missed measured formation enthalpies by 0.08 eV per atom and volumes by 1.9% on average. Its competing phases and elements may have used any of our builds. Put on one zero, their energies agreed within 0.13 meV per atom in nine of ten, but about one magnetic run in fifty ended in another state."}, "notes": ["A learned potential took the relaxation's first steps, and DFT finished it. No distortion of lower symmetry was looked for, except any that an order of spins or orbitals brings, so the crystal may be unstable against one.", "The hull is built from a list of measured and predicted phases of these elements, in the same method. Most of those were relaxed by a learned potential and then loosely by DFT, which in a few left the potential's cell as it was.", "A label such as Lu1 counts that element's sites, in the structure's order.", "The formation energy is relative to hcp Lu (ferromagnetic in r²SCAN+rVV10, unlike the real metal; the moments lower that metal by about 25 meV per Lu atom), solid Br₂ and Cl₂ molecules.", "Our list of phases has no other structure of this formula, so none was compared.", "The gap of a halide in r²SCAN+rVV10 is typically 25 to 35% too narrow, by our tests."], "values": {"formation_energy_eV_per_atom": -2.246, "energy_above_hull_meV_per_atom": 2, "cohesive_energy_eV_per_atom": 4.46, "band_gap_eV": 4.45, "gap_is_direct": false, "least_direct_gap_eV": 4.54, "density_g_per_cm3": 4.9, "volume_Å3_per_atom": 31.37, "magnetic_order": "none", "dimensions_of_bonding": 2, "is_polar": true, "nearest_neighbours_Å": {"Lu–Cl": 2.59, "Lu–Br": 2.73}, "neighbours": {"Lu1": "2 Cl at 2.59 Å and 4 Br at 2.73 Å [LuCl₂Br₄ octahedron, angles 85 to 93°]", "Lu2": "2 Cl at 2.59 Å and 4 Br (2 at 2.73 and 2 at 2.75 Å) [LuCl₂Br₄ octahedron, angles 85 to 93°]", "Br1": "2 Lu at 2.73 and 2.75 Å (93° apart)", "Br2": "2 Lu at 2.73 Å (91° apart)", "Cl": "2 Lu at 2.59 Å (98° apart)"}, "shortest_distances_of_other_pairs_Å": {"Lu–Lu": 3.91}, "lowest_mixture_of_other_formulas": [{"formula": "LuBr3", "space_group": "C2/m", "share_of_atoms": 0.667, "formation_energy_eV_per_atom": -2.062, "structure_is_by_analogy": true}, {"formula": "LuCl3", "space_group": "R-3", "share_of_atoms": 0.333, "formation_energy_eV_per_atom": -2.621, "structure_is_by_analogy": true}], "energy_above_that_mixture_meV_per_atom": 2}, "structure": {"cell": {"a": 6.757, "b": 11.89, "c": 6.596, "beta": 108.73}, "sites": [["Lu", "2a", 0, 0, 0], ["Lu", "2a", 0, 0.3343, 0], ["Br", "4c", 0.2303, 0.1663, 0.2538], ["Br", "4c", 0.2485, 0.3406, 0.745], ["Cl", "4c", 0.2506, 0.4852, 0.226]], "relaxed_in": "r²SCAN+rVV10", "before_relaxation": {"source": "a guess, made by putting other elements into another crystal's structure, and relaxing or resizing it with learned potentials", "space_group": "C2", "cell": {"a": 6.861, "b": 12.089, "c": 6.988, "beta": 108.13}, "sites": [["Lu", "2a", 0, 0, 0], ["Lu", "2a", 0, 0.3356, 0], ["Br", "4c", 0.215, 0.1672, 0.2407], ["Br", "4c", 0.2458, 0.3463, 0.7568], ["Cl", "4c", 0.2494, 0.4827, 0.2096]]}}, "notes_on_the_results": {"notes": ["Through its 4 Br and 2 Cl, each Lu shares edges with 3 Lu.", "The strongest bonds, judged by their lengths, form layers, and the shortest contact between those is Br–Br at 3.81 Å.", "No moments survive from a start with parallel spins.", "The band gap is indirect, from Γ to the zone-boundary point k = (0, 1, 0). The least direct gap lies at the zone-boundary point k = (0, 1, 0). Here k is in the reciprocal axes of the conventional cell."]}, "run_times": {"relaxation_and_ground_state": ["The learned potential PET-MAD, first guess at the structure, which DFT may not use (8 atoms): 16 s on 4 vCPUs (AMD EPYC).", "r²SCAN+rVV10 single point (8 atoms, 36 k-points, spin-polarised): 19 s on 4 vCPUs (Intel Xeon).", "r²SCAN+rVV10 relaxation (8 atoms, 36 k-points, 7 steps): 30 s on 4 vCPUs (Intel Xeon).", "r²SCAN+rVV10 relaxation (8 atoms, 180 k-points, 2 steps): 17 s on 16 vCPUs (Intel Xeon).", "r²SCAN+rVV10 single point with band energies (8 atoms, 36 k-points, bands at 97 k-points): 9 s on 16 vCPUs (Intel Xeon).", "r²SCAN+rVV10 single point with band energies (8 atoms, 36 k-points, bands at 10 k-points): 18 s on 4 vCPUs (Intel Xeon).", "Together these used 12 vCPU-minutes."]}}